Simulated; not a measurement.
{"film": "amorphous InGaZnO₄ of low density (4.75 g/cm³)", "defect": "one H in an oxygen vacancy", "series": "Single H atoms in oxygen vacancies in amorphous InGaZnO₄ of low density (4.75 g/cm³), from site to site", "method": "Plane-wave PAW DFT in our DFT code, at the one k-point (¼, ¼, ¼) and at the film's own fixed lattice. r²SCAN found the structures, with the middle of a smooth cutoff at 330 eV in the searches and then at 540 eV. HSE06, DD-PBE0 and HISS are single points at those structures, at 510 eV. DD-PBE0 has 1/ε∞ = 0.337 of exact exchange, by the film's calculated ε∞, and HISS is a double range-separated hybrid. An even number of electrons was relaxed without spin, and then tested for a lower magnetic state in r²SCAN, but in the hybrids only at saddles with a narrow gap. \"HSE06, relaxed\" is no single point, but has each structure converged again in HSE06. At each charge DFT relaxed starting structures about the site, and for a full shell that stayed there a learned potential proposed more. The lowest form at the site was taken, which needn't be the lowest in the cell. Where hops were searched, it then settled, step by step, into any lower minimum that it reaches with its electrons kept, either over less than 0.2 eV or, if that minimum is no hop away, by a way no higher than its lowest hop. Values are for the settled form unless they say otherwise. Only forms with the H on metal were searched, and a hydroxyl beside trapped electrons may lie lower. Further electrons count as the defect's if a metal within 4.2 Å of the H has a good share of them, so their trap may be a new bond beside it. Some starts at −1 moved metals or an O by 1 to 3 Å to make room for one, and how fast such a form arises is unknown. The learned potential followed up only the first round of those starts, and only where that gave a new or lower form. A hop moves an O or H by over 1.5 Å to another site, or changes what an H is bonded to. It keeps any trapped electrons at every minimum and saddle on its way, and in r²SCAN has a barrier back of at least 0.15 eV. Its barrier is r²SCAN's highest saddle over the start, with no zero-point energy or correction for images. Where it has several, those within 0.1 eV of that one were tested too, and some lower ones, as where its prefactor is large. Its rate adds the waiting time over any of them that lengthens the wait by a quarter or more in some method. An untested one may still be the slowest. A rate is along that one way, and counts no time in any minimum but the start. A hop's end may fall further. A single hop may be undone, so these aren't the activation energies of diffusion. Climbing-image nudged elastic bands (NEBs) ran towards the likeliest neighbouring minima. A saddle was sought at each hump, and any that converged was relaxed down both sides, until saddles, or NEBs with no hump, joined the two ends, or a few rounds had run. The lowest hops found are given, with each sort of end in turn. Rates are from harmonic transition-state theory with quantum modes and no thermal expansion, times Skodje and Truhlar's tunnelling factor for a parabolic barrier. A prefactor is one saddle's rate divided by exp(−barrier/kT), so it includes the zero-point energy, which the barrier leaves out. Every method's rate has r²SCAN's prefactor, in which any other mode within 15 cm⁻¹ of zero counts as 15. The modes are the whole cell's, at the lower cutoff. Structures and charges are r²SCAN's. In, Ga and Zn count as bonded to O within 2.65, 2.35 and 2.5 Å, and to H within 2.45, 2.2 and 2.25. A bond to O is broken or made if it passes that by 0.15 Å on both sides. Coordinates are in Å from the O, the vacant site, the H or the middle of two H.", "film's_making": "The film is modelled by 8 cubic, periodic and stoichiometric cells of 168 atoms, with no surface and no hydrogen of their own. A learned potential cooled each from a melt, at 10 K/ps from 1,900 to 700 K, in a swollen box that it then released, which left it less dense, with wider voids. r²SCAN relaxed the cells to zero pressure, though a cube keeps a shear stress of about 1 GPa, and aged them: it put a vacancy (neutral, and +2) or a proton at each O, or a hydride beside each metal atom, relaxed, undid that and relaxed again, and kept any form that was over 0.04 eV lower with no O–O or metal–metal bond. A wider search can still find lower ones. A sputtered or ALD film isn't made so, and its structure may differ.", "known_errors": "At 34 sites r²SCAN's search was repeated with twice the effort and another seed. Of their 50 lowest barriers, 37 stayed within 0.05 eV. The rest moved by a median of 24%, and three several-fold, mostly as the defect began in another form. At the full cutoff and with opposite finite differences, 12 hops' r²SCAN prefactors moved by 0.08 of a decade (root mean square; 20%), but the harmonic approximation itself wasn't tested. Converged again in cells eight times as large, in r²SCAN at the lower cutoff, 61 barriers moved by 0.10 eV (root mean square; 12% of their mean), and most where the defect rearranges the film widely. Nine more had saddles whose filled level lay over r²SCAN's conduction edge or within 0.3 eV of it, and at least four of those ionised. Even with their electrons kept at the defect, the nine fell by 25% on average (17% in HSE06 at those structures), and two by over 75%. At the same structures, 31 r²SCAN barriers differed in VASP by 0.05 eV (root mean square; 6%). Against the RPA at the same structures, 36 barriers of defects with H were on average 12% lower in r²SCAN, and 7 to 8% in HSE06 and DD-PBE0, while HISS's scattered by 12%. For 24 of bare vacancies, the root mean square difference was 5% in HSE06 and DD-PBE0, 10% in r²SCAN and 14% in HISS.", "lab_check": "We found no measured barrier or rate that is known to be this defect's, so these values are unchecked. Models of films' anneals and transistors' drift that were built on like calculations have missed their tests against measurements.", "cell": {"atoms": "In24 Ga24 Zn24 O96", "side_Å": 13.71, "film's_density_g/cm³": 4.75}, "site": "cell 4, site 97 (In2Zn), an O that was chosen at random, apart from its cell's others", "charges": [{"charge": "+1", "start": {"vacant_O_site_in_the_perfect_film": {"its_metals_(and_how_many_O_each_has)": "Zn at 2.06 Å (4 O), In at 2.07 Å (4 O), In at 2.09 Å (5 O)", "Bader_charge_e": -1.24, "electron's_potential_energy_over_the_mean_at_O_eV": 0.13}, "hydrogen_is": "H on metal", "hydrogen": [{"nearest_O_Å": 3.001, "its_metals": "In at 1.72 Å (3 O)", "Bader_charge_e": -0.31}]}, "search": "50 relaxations at neighbouring places, 42 NEBs and 55 saddles", "hops": [{"hop": "H moves among the metals", "saddles_on_the_way": 2, "H_moves_Å": [1.93], "film's_change": {"furthest_move": "In by 2.25 Å", "move_over_0.5_Å": "1 In, 5 O, 1 Ga and 1 Zn", "bonds_broken": "1 Ga–O and 1 Zn–O", "bonds_made": "2 In–O, 1 Ga–O and 1 Zn–O"}, "saddle": {"its_unstable_mode_moves_most": "In", "hydrogen": [{"nearest_O_Å": 2.595, "its_metals": "In at 1.85 Å (4 O), Zn at 1.87 Å (4 O)", "Bader_charge_e": -0.44}], "moving_O's_metals": "Ga at 1.83 Å (4 O), Zn at 1.96 Å (3 O), In at 2.17 Å (5 O)", "atoms_within_3.5_Å_of_the_moving_O_xyz": "O 0.00 0.00 0.00; Ga 1.04 -0.50 -1.42; Zn -0.89 -1.00 1.43; In 0.31 2.10 0.49; O -1.85 2.36 0.32; O 2.57 0.44 -1.58; O -0.39 -2.78 1.27; O 0.23 -0.53 -3.07; O 0.07 2.83 -1.47; O -2.30 -0.02 2.24; O 0.93 1.88 2.46; O 1.56 -2.35 -1.64; In -3.16 -0.47 -1.26", "imaginary_wavenumber_cm⁻¹": 34}, "end": {"hydrogen_is": "H on metal", "hydrogen": [{"nearest_O_Å": 2.667, "its_metals": "Zn at 1.78 Å (3 O), In at 1.85 Å (4 O)", "Bader_charge_e": -0.43}]}, "end_over_the_start_eV": {"r²SCAN": 0.42, "HSE06": 0.63, "DD-PBE0": 0.62, "HISS": 0.69, "HSE06, relaxed": 0.62}, "barrier_eV": {"r²SCAN": 1.11, "HSE06": 1.18, "DD-PBE0": 1.15, "HISS": 1.19, "HSE06, relaxed": 1.18}, "barrier's_range_across_methods": {"eV": 0.09, "percent_of_their_mean": 8}, "zero-point_change_eV": 0.02, "rates": {"100 °C": {"prefactor_THz": 6.0, "log10_of_the_rate_per_second": {"r²SCAN": -2.2, "HSE06": -3.2, "DD-PBE0": -2.7, "HISS": -3.3, "HSE06, relaxed": -3.2}, "range_in_decades": 1.2, "H's_rate_over_D's": 1.0}, "250 °C": {"prefactor_THz": 6.8, "log10_of_the_rate_per_second": {"r²SCAN": 2.2, "HSE06": 1.4, "DD-PBE0": 1.8, "HISS": 1.3, "HSE06, relaxed": 1.4}, "range_in_decades": 0.8, "H's_rate_over_D's": 1.0}, "400 °C": {"prefactor_THz": 7.0, "log10_of_the_rate_per_second": {"r²SCAN": 4.6, "HSE06": 4.0, "DD-PBE0": 4.3, "HISS": 3.9, "HSE06, relaxed": 4.0}, "range_in_decades": 0.7, "H's_rate_over_D's": 1.0}}}, {"hop": "from H on metal to a hydroxyl", "saddles_on_the_way": 1, "H_moves_Å": [2.33], "film's_change": {"furthest_move": "In by 1.10 Å", "move_over_0.5_Å": "1 In", "bonds_broken": "1 In–O"}, "saddle": {"its_unstable_mode_moves_most": "H", "hydrogen": [{"nearest_O_Å": 1.339, "next_O_Å": 2.74, "between_those_O_Å": 3.56, "nearest_O's_metals": "Ga at 2.03 Å (4 O), In at 2.17 Å (5 O), In at 2.23 Å (4 O)", "its_metals": "In at 2.05 Å (3 O)", "Bader_charge_e": 0.15}], "atoms_within_3.5_Å_of_the_moving_H_xyz": "H 0.00 0.00 0.00; O -0.72 -0.98 -0.55; In 1.37 1.29 0.81; Ga 0.06 -0.87 -2.42; In -2.57 0.03 0.17; O 2.40 -0.67 1.13; O 1.71 -1.49 -1.97; In -0.84 -2.94 0.40; O -0.37 0.78 -3.08; Ga 2.85 -1.45 -0.44; O -2.73 1.57 -1.06; O -2.55 0.25 2.19", "imaginary_wavenumber_cm⁻¹": 1273}, "end": {"hydrogen_is": "a hydroxyl", "hydrogen": [{"nearest_O_Å": 0.968, "next_O_Å": 2.63, "between_those_O_Å": 2.86, "nearest_O's_metals": "Ga at 1.85 Å (4 O), Zn at 1.98 Å (4 O)", "Bader_charge_e": 0.56}], "trapped_electrons": {"of_the_highest_filled_level": "In with 2 O has 47% (and gains 1.06 e)"}}, "end_over_the_start_eV": {"r²SCAN": -0.12, "HSE06": -0.27, "DD-PBE0": -0.21, "HISS": -0.13}, "barrier_eV": {"r²SCAN": 1.23, "HSE06": 1.38, "DD-PBE0": 1.54, "HISS": 1.68, "HSE06, relaxed": 1.38}, "barrier's_range_across_methods": {"eV": 0.44, "percent_of_their_mean": 31}, "zero-point_change_eV": -0.07, "rates": {"100 °C": {"prefactor_THz": 240.0, "log10_of_the_rate_per_second": {"r²SCAN": -2.3, "HSE06": -4.2, "DD-PBE0": -6.4, "HISS": -8.3, "HSE06, relaxed": -4.3}, "range_in_decades": 6.0, "H's_rate_over_D's": 3.8}, "250 °C": {"prefactor_THz": 72.0, "log10_of_the_rate_per_second": {"r²SCAN": 2.0, "HSE06": 0.6, "DD-PBE0": -0.9, "HISS": -2.3, "HSE06, relaxed": 0.6}, "range_in_decades": 4.3, "H's_rate_over_D's": 2.2}, "400 °C": {"prefactor_THz": 46.0, "log10_of_the_rate_per_second": {"r²SCAN": 4.4, "HSE06": 3.4, "DD-PBE0": 2.2, "HISS": 1.1, "HSE06, relaxed": 3.3}, "range_in_decades": 3.3, "H's_rate_over_D's": 1.8}}, "notes": ["At the end, relaxing in HSE06 led to another structure, with a move of 1.2 Å, so that has no value."]}, {"hop": "from H on metal to a hydroxyl", "saddles_on_the_way": 3, "H_moves_Å": [2.99], "film's_change": {"furthest_move": "In by 1.39 Å", "move_over_0.5_Å": "1 In, 1 Ga, 3 Zn and 4 O", "bonds_broken": "1 In–O, 1 Ga–O and 2 Zn–O", "bonds_made": "1 In–O, 1 Ga–O and 4 Zn–O"}, "saddle": {"its_unstable_mode_moves_most": "H", "hydrogen": [{"nearest_O_Å": 1.509, "its_metals": "In at 2.02 Å (3 O)", "Bader_charge_e": 0.07}], "atoms_within_3.5_Å_of_the_moving_H_xyz": "H 0.00 0.00 0.00; O -0.44 -0.36 -1.40; In 1.07 0.22 1.70; Ga -0.21 -2.21 -1.22; O -1.17 -2.67 0.35; O -2.96 0.29 0.11; In 1.15 0.85 -2.64; Zn -2.56 0.09 -1.73; O 2.65 -0.05 -1.66; In -2.68 -1.41 1.05; O 1.47 -2.79 -0.88; O 1.82 -1.86 2.16; O 2.95 1.06 1.42", "imaginary_wavenumber_cm⁻¹": 1198}, "end": {"hydrogen_is": "a hydroxyl", "hydrogen": [{"nearest_O_Å": 0.967, "next_O_Å": 2.55, "between_those_O_Å": 3.35, "nearest_O's_metals": "Ga at 1.91 Å (4 O), In at 2.22 Å (5 O)", "Bader_charge_e": 0.59}], "trapped_electrons": {"in_a_bond_whose_level_is_mixed_with_r²SCAN's_highest_valence_state,_or_lies_under_it": "In with 3 O (and gains 0.63 e), In with 3 O (and gains 0.49 e)", "closest_of_those_metals": "In–In at 2.91 Å, against 3.76 in the perfect film"}}, "end_over_the_start_eV": {"r²SCAN": -0.44, "HSE06": -0.36, "DD-PBE0": -0.24, "HISS": -0.14, "HSE06, relaxed": -0.35}, "barrier_eV": {"r²SCAN": 1.41, "HSE06": 1.63, "DD-PBE0": 1.81, "HISS": 1.98, "HSE06, relaxed": 1.63}, "barrier's_range_across_methods": {"eV": 0.57, "percent_of_their_mean": 34}, "zero-point_change_eV": -0.1, "rates": {"100 °C": {"prefactor_THz": 830.0, "log10_of_the_rate_per_second": {"r²SCAN": -4.1, "HSE06": -7.1, "DD-PBE0": -9.5, "HISS": -11.9, "HSE06, relaxed": -7.1}, "range_in_decades": 7.7, "H's_rate_over_D's": 3.5}, "250 °C": {"prefactor_THz": 250.0, "log10_of_the_rate_per_second": {"r²SCAN": 0.8, "HSE06": -1.3, "DD-PBE0": -3.0, "HISS": -4.7, "HSE06, relaxed": -1.3}, "range_in_decades": 5.5, "H's_rate_over_D's": 2.2}, "400 °C": {"prefactor_THz": 160.0, "log10_of_the_rate_per_second": {"r²SCAN": 3.6, "HSE06": 2.0, "DD-PBE0": 0.7, "HISS": -0.7, "HSE06, relaxed": 2.0}, "range_in_decades": 4.3, "H's_rate_over_D's": 1.8}}}], "notes": ["The search ended while the defect was still finding lower forms, so few of this one's hops were tried."]}], "note_on_the_runs": "A run of rough relaxations has up to four, with the time of all and the steps of the longest.", "run_times": ["rough r²SCAN relaxations of a search, in our DFT code, 9 runs (168 atoms): 367 to 825 s each on 8 vCPUs (AMD EPYC, Intel Xeon).", "rough r²SCAN bands, with their saddles and descents, in our DFT code, 42 runs (168 atoms): 439 to 3,677 s each on 8 vCPUs (AMD EPYC, AMD EPYC 9755, AMD EPYC 9845, Intel Xeon).", "rough r²SCAN relaxations of a search, in our DFT code, 8 runs (168 atoms): 530 to 3,910 s each on 4 vCPUs (AMD EPYC, AMD EPYC 9755, Intel Xeon).", "r²SCAN saddle search and single point, in our DFT code, 3 runs (168 atoms): 394 to 449 s each on 8 vCPUs (AMD EPYC, AMD EPYC 9755, Intel Xeon).", "single points in HSE06, DD-PBE0, HISS, with the search for lower states, in our DFT code, 3 runs (168 atoms): 42 to 53 s each on one H200.", "HSE06 saddle search and single point, in our DFT code (168 atoms): 35 s on one H200.", "r²SCAN relaxation and single point, in our DFT code, 3 runs (168 atoms): 320 to 483 s each on 8 vCPUs (AMD EPYC, AMD EPYC 9755).", "HSE06 relaxation and single point, in our DFT code, 2 runs (168 atoms): 24 to 28 s each on one H200.", "the whole cell's rough r²SCAN force constants, by finite differences, in our DFT code, 3 runs (168 atoms): 178 to 226 s each on one H100.", "the whole cell's rough r²SCAN force constants, by finite differences, in our DFT code (168 atoms): 199 s on one H200.", "single points in HSE06, DD-PBE0, HISS, with the search for lower states, in our DFT code, 3 runs (168 atoms): 47 to 61 s each on one H100.", "HSE06 saddle search and single point, in our DFT code, 2 runs (168 atoms): 38 to 50 s each on one H100.", "HSE06 relaxation and single point, in our DFT code (168 atoms): 32 s on one H100."]}